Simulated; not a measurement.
{"material": "Pm-3m NiAl(110) on Pbcm CaNb₂O₄(100)", "family": "metals on semiconductors and insulators", "design": {"substrate": "CaNb2O4", "film": "NiAl", "fit": 1}, "method": "One abrupt interface between two stoichiometric slabs in vacuum, at 0 K, with the film strained to the substrate. Indices are on the axes of each space group's standard setting. Each crystal was relaxed beforehand in r²SCAN+rVV10 in VASP. The learned potential PET-MAD ranked its faces and endings, and with D3 chose the arrangement, and but for magnetic metals and some other magnets set the film's thinning and inner displacements and each slab's far face, which DFT holds as they are. r²SCAN+rVV10 in our DFT code (PAW, 480 eV, dipole correction) relaxed up to 6 Å on each side of the interface, and the same atoms of each slab alone, for up to three pairs of endings. The values are those of the pair with the highest work of separation less the cost of its two cuts, which is the potential's less what the bare slabs gain in DFT. Band edges are those of the unstrained bulk crystals in HSE06, plus any spin–orbit shift from r²SCAN in VASP, lined up by the atoms' potentials in each slab's middle, and followed to the interface along any field there.", "check_against_measurements": {"summary": "The barriers were compared with published measurements on 249 pairs, whatever face was measured and with a pair's two barriers related by its measured gap, and were 0.45 eV off for electrons and 0.53 for holes (root mean square), with the largest misses on wide gaps. Their differences between two substrates under one metal beat predicting none, though for electrons only narrowly without the gaps of over 5 eV, but those between two metals on one substrate didn't: they were 0.44 eV off against 0.38, though 70% of those measured at 0.2 eV or more had the right sign. The works were compared with those of 62 pairs, mostly from liquid drops on ceramics or glass and then raised by 28% (the median by which the solid metals' calculated surface energies exceed their liquids' measured surface tensions), and were 0.76 J/m² too high on average, most of all on nitrides, SiC and diamond, and their differences were worse than predicting none (1.04 against 0.54 J/m²). The dipole is unchecked. Where two metals' barriers were calculated to differ by 0.65 eV or more, the measured difference was typically a third of that, so a ranking of metals is the calculation's, and may not hold in real contacts. The 25 electron barriers that were calculated at 0.6 eV or less, with 1.5 eV or more for holes, were 0.5 eV too low on average. About a fifth of the library was added after this comparison: most of its magnets, ordered alloys and semimetals, every crystal of over 24 atoms, and those with Pr, Nd or a noble gas. Eleven electron barriers with those metals, seven of them Cr's, were then 0.77 eV off, or 0.43 without Cr on BN, which was 2.2 eV too low. Three more were stopped unfinished.", "properties": {"electron barrier": {"bar": "missed, with an error in a change of substrate of 0.63 eV, against a bar of 0.40 and 1.31 for predicting no change", "least_change_taken_as_resolved": "0.65 eV"}, "hole barrier": {"bar": "missed, with an error in a change of substrate of 0.80 eV, against a bar of 0.40 and 1.71 for predicting no change", "least_change_taken_as_resolved": "0.8 eV"}}, "failed": {"a barrier's change between two metals on one substrate": "an error of 0.44 eV, against a bar of 0.40 and 0.38 for predicting no change", "work of separation": "an error in a change of 1.04 J/m², against a bar of 0.45 and 0.54 for predicting no change"}}, "known_limit": "Against measurements of liquid metals on crystals with a gap, this method's works of separation did worse than predicting no change. They are those of ideal, clean faces, and can be many times the measured ones, above all on diamond, SiC and nitrides.", "warnings": ["Only those faces of CaNb₂O₄ that have small cells were tried, so it may have one of lower energy.", "Nothing tests how far the two crystals would react in time, or whether this interface could be grown. Other faces, endings or oxygen contents can give very different values."], "caution": "Some of these results are doubtful; see the notes after them.", "substrate": {"formula": "CaNb2O4", "space_group": "Pbcm", "lattice_lengths_A": [5.048, 11.88, 5.831], "face": "(100)", "cells_in_the_ending": 1, "outer_planes_before_relaxing": "Nb₂, O₄ at 0.8 Å, Ca₂Nb₂ at 2.4 Å (the cut goes through a plane of O₈, and leaves it partly filled, with O₄)", "on_the_relaxed_bare_face": "each element's outermost atom lies at a depth of 0.0 Å for Nb, 0.7 Å for O and 2.3 Å for Ca", "hse06_gap_eV": 2.09, "r2scan_rvv10_gap_without_spin_orbit_coupling_eV": 1.5, "spin_orbit_coupling_included": true, "bare_ionisation_energy_eV": 4.17, "bare_electron_affinity_eV": 2.08}, "film": {"formula": "NiAl", "space_group": "Pm-3m", "lattice_lengths_A": [2.857, 2.857, 2.857], "face": "(110)", "cells_in_the_ending": 1, "outer_planes_before_relaxing": "NiAl, NiAl at 2.0 Å", "on_the_relaxed_bare_face": "each element's outermost atom lies at a depth of 0.0 Å for Al and 0.2 Å for Ni", "note": "The lattice lengths are the unstrained crystal's, and the bare levels the strained film's.", "bare_work_function_eV": 4.91}, "fit": "6 cells of NiAl(110) on 1 of CaNb₂O₄(100), with [001] along [001], in 69.3 Å² and 212 atoms; the film is strained by +2.0% and −2.0% in the plane and −0.5% along its normal", "values": {"electron_barrier_eV": 1.74, "hole_barrier_eV": 0.35, "work_of_separation_J_per_m2": 1.55, "shortest_distance_across_A": 2.67, "interface_dipole_eV": 1.1}, "standard_errors": {"work_of_separation_J_per_m2": 0.04, "electron_barrier_eV": 0.1, "hole_barrier_eV": 0.1, "interface_dipole_eV": 0.36, "shortest_distance_across_A": 0.02}, "definitions": {"electron_barrier_eV": "The substrate's conduction edge less the Fermi level.", "hole_barrier_eV": "The Fermi level less the substrate's valence edge.", "work_of_separation_J_per_m2": "The energy to part the interface into two relaxed slabs, with the film still strained.", "shortest_distance_across_A": "The shortest distance between an atom of the substrate and one of the film.", "interface_dipole_eV": "How far joining raises the film's levels against the substrate's, from where a common vacuum level puts them.", "standard_errors": "Rough allowances for tied endings, a field in a slab, charge in r²SCAN's bands or a semimetal's gap on the k-mesh. They aren't statistical, and leave out the method's own error."}, "search": ["the learned potential PET-MAD, with D3's dispersion, relaxed 32 placings of 2 pairs of endings, and has a work of separation of 1.53 J/m² for this one", "CaNb₂O₄ ends, before relaxing and in one cell of its face, in Nb₂, O₄ at 0.8 Å, Ca₂Nb₂ at 2.4 Å (the cut goes through a plane of O₈, and leaves it partly filled, with O₄)", "NiAl ends, before relaxing and in one cell of its face, in NiAl, NiAl at 2.0 Å"], "other_endings": ["in the same DFT with CaNb₂O₄ ending in Nb₂, O₄ at 0.8 Å, Ca₂ at 1.8 Å, Nb₂ at 2.5 Å (the cut goes through a plane of O₈, and leaves it partly filled, with O₄), which ranks 0.15 J/m² behind: electron barrier 1.89 eV, hole barrier 0.21 eV, dipole +1.80 eV and work of separation 1.63 J/m², with a bare ionisation energy of 3.31 eV for CaNb₂O₄ and Ni–Nb nearest across (its joined cell's furthest atom, of O, moved 0.18 Å; less sure, for charge in r²SCAN's own bands and states deep in a bare slab's gap)", "another pair of endings ties with the first, in this ranking or in the potential's alone, so its values could have come first"], "bonding": "shortest distance across 2.67 Å (Ni–Nb, the film's atom first); contacts within 1.17 times their covalent radii and 0.7 Å of both atoms' shortest: Ni–Nb 5.8 per nm² at 2.67–2.69 Å, Al–Nb 5.8 per nm² at 3.01 Å", "structure": {"cell_A": [[5.831, 0.0, 0.0], [0.0, 11.88, 0.0], [0.0, 0.0, 53.76]], "symbols": "Nb Nb O O O O Ca Ca Nb Nb O O O O O O O O Nb Nb Ca Ca Nb Nb O O O O O O O O Nb Nb Ca Ca Nb Nb O O O O O O O O Nb Nb Ca Ca Nb Nb O O O O O O O O Nb Nb Ca Ca Nb Nb O O O O O O O O Nb Nb Ca Ca Nb Nb O O O O O O O O Nb Nb Ca Ca Nb Nb O O O O O O O O Nb Nb Ca Ca Nb Nb O O O O O O O O Nb Nb Ca Ca Nb Nb O O O O O O O O Nb Nb Ca Ca O O O O Nb Nb Ni Al Ni Al Ni Al Ni Al Ni Al Ni Al Ni Al Ni Al Ni Al Ni Al Ni Al Ni Al Ni Al Ni Al Ni Al Ni Al Ni Al Ni Al Ni Al Ni Al Ni Al Ni Al Ni Al Ni Al Ni Al Ni Al Ni Al Ni Al Ni Al Ni Al Ni Al Ni Al Ni Al Ni Al Ni Al Ni Al", "substrate_atoms": 140, "positions_from_the_learned_potential_A": [[0.0, 8.91, 7.44], [2.92, 8.91, 7.43], [4.37, 7.62, 8.07], [1.46, 10.2, 8.08], [4.37, 10.25, 8.1], [1.46, 7.57, 8.1], [4.37, 0.11, 9.75], [1.46, 5.83, 9.75], [4.37, 8.88, 9.82], [1.46, 8.94, 9.82], [2.9, 1.63, 10.66], [0.01, 1.63, 10.66], [2.92, 4.32, 10.65], [5.82, 4.31, 10.65], [2.94, 10.24, 10.64], [5.81, 10.24, 10.64], [2.89, 7.58, 10.64], [0.02, 7.58, 10.64], [1.46, 3.02, 11.42], [4.37, 2.92, 11.42], [1.46, 11.85, 11.59], [4.37, 5.97, 11.59], [5.83, 8.91, 12.36], [2.91, 8.91, 12.36], [1.46, 1.71, 13.07], [4.37, 4.23, 13.07], [1.46, 4.27, 13.09], [4.38, 1.67, 13.09], [4.37, 7.6, 13.18], [1.46, 10.22, 13.18], [4.37, 10.18, 13.19], [1.46, 7.64, 13.19], [0.0, 2.97, 13.92], [2.92, 2.97, 13.92], [4.37, 0.04, 14.69], [1.46, 5.9, 14.69], [4.37, 8.87, 14.85], [1.46, 8.95, 14.85], [2.89, 1.64, 15.62], [0.03, 1.64, 15.62], [2.94, 4.3, 15.62], [5.8, 4.3, 15.62], [2.94, 10.24, 15.69], [5.8, 10.24, 15.69], [2.89, 7.58, 15.69], [0.03, 7.58, 15.69], [1.46, 3.01, 16.46], [4.37, 2.93, 16.46], [1.46, 11.84, 16.62], [4.37, 5.98, 16.62], [0.0, 8.91, 17.39], [2.92, 8.91, 17.39], [1.46, 1.7, 18.11], [4.37, 4.24, 18.11], [1.46, 4.28, 18.14], [4.37, 1.66, 18.14], [4.37, 7.6, 18.22], [1.46, 10.22, 18.22], [4.37, 10.18, 18.25], [1.46, 7.64, 18.25], [0.0, 2.97, 18.97], [2.92, 2.97, 18.97], [4.37, 0.04, 19.74], [1.46, 5.9, 19.74], [4.37, 8.87, 19.9], [1.46, 8.95, 19.9], [2.89, 1.64, 20.66], [0.03, 1.64, 20.66], [2.94, 4.3, 20.66], [5.8, 4.3, 20.66], [2.94, 10.24, 20.74], [5.8, 10.24, 20.74], [2.89, 7.58, 20.74], [0.03, 7.58, 20.74], [1.46, 3.01, 21.51], [4.37, 2.93, 21.51], [1.46, 11.84, 21.67], [4.37, 5.98, 21.67], [0.0, 8.91, 22.44], [2.92, 8.91, 22.44], [1.46, 1.7, 23.16], [4.37, 4.24, 23.16], [1.46, 4.28, 23.19], [4.37, 1.66, 23.19], [4.37, 7.6, 23.26], [1.46, 10.22, 23.26], [4.37, 10.18, 23.3], [1.46, 7.64, 23.3], [0.0, 2.97, 24.01], [2.92, 2.97, 24.01], [4.37, 0.04, 24.79], [1.46, 5.9, 24.79], [4.37, 8.87, 24.95], [1.46, 8.95, 24.95], [2.89, 1.64, 25.71], [0.03, 1.64, 25.71], [2.94, 4.3, 25.71], [5.8, 4.3, 25.71], [2.94, 10.24, 25.79], [5.8, 10.24, 25.79], [2.89, 7.58, 25.79], [0.03, 7.58, 25.79], [1.46, 3.01, 26.56], [4.37, 2.93, 26.56], [1.46, 11.84, 26.72], [4.37, 5.98, 26.72], [0.0, 8.91, 27.49], [2.92, 8.91, 27.49], [1.46, 1.7, 28.2], [4.37, 4.24, 28.2], [1.46, 4.28, 28.22], [4.37, 1.66, 28.22], [4.37, 7.62, 28.32], [1.46, 10.2, 28.32], [4.37, 10.16, 28.34], [1.46, 7.65, 28.34], [0.0, 2.97, 29.03], [2.92, 2.97, 29.03], [4.37, 0.03, 29.84], [1.46, 5.91, 29.84], [4.37, 8.86, 30.0], [1.46, 8.96, 30.0], [2.89, 1.64, 30.72], [0.03, 1.64, 30.72], [2.95, 4.31, 30.72], [5.8, 4.31, 30.72], [2.92, 10.25, 30.77], [5.82, 10.25, 30.77], [2.91, 7.57, 30.77], [0.01, 7.57, 30.77], [1.46, 3.01, 31.54], [4.38, 2.94, 31.54], [1.46, 11.75, 31.8], [4.37, 6.07, 31.8], [1.46, 1.7, 33.18], [4.37, 4.24, 33.19], [1.46, 4.22, 33.21], [4.38, 1.72, 33.2], [0.0, 2.97, 34.02], [2.92, 2.97, 34.02], [1.43, 4.95, 46.17], [2.89, 6.93, 46.33], [1.43, 6.93, 44.21], [2.89, 4.95, 44.27], [1.43, 4.95, 42.26], [2.89, 6.93, 42.25], [1.43, 6.93, 40.25], [2.89, 4.95, 40.26], [1.43, 4.93, 38.28], [2.9, 6.93, 38.24], [1.43, 6.95, 36.34], [2.88, 4.98, 36.23], [1.43, 0.99, 46.17], [2.89, 2.97, 46.33], [1.43, 2.97, 44.21], [2.89, 0.99, 44.27], [1.43, 0.99, 42.26], [2.89, 2.97, 42.25], [1.43, 2.97, 40.27], [2.89, 0.99, 40.26], [1.43, 1.0, 38.28], [2.89, 2.97, 38.26], [1.44, 2.96, 36.26], [2.89, 0.96, 36.23], [1.43, 8.91, 46.17], [2.89, 10.89, 46.33], [1.43, 10.89, 44.21], [2.89, 8.91, 44.27], [1.43, 8.91, 42.26], [2.89, 10.89, 42.25], [1.43, 10.89, 40.25], [2.89, 8.91, 40.26], [1.43, 8.9, 38.29], [2.88, 10.88, 38.24], [1.43, 10.87, 36.29], [2.89, 8.91, 36.17], [4.35, 4.95, 46.17], [5.81, 6.93, 46.33], [4.35, 6.93, 44.21], [5.81, 4.95, 44.27], [4.35, 4.95, 42.26], [5.81, 6.93, 42.25], [4.35, 6.93, 40.25], [5.81, 4.95, 40.26], [4.35, 4.93, 38.28], [5.8, 6.93, 38.24], [4.35, 6.94, 36.29], [5.81, 4.98, 36.23], [4.35, 0.99, 46.17], [5.81, 2.97, 46.33], [4.35, 2.97, 44.21], [5.81, 0.99, 44.27], [4.35, 0.99, 42.26], [5.81, 2.97, 42.25], [4.35, 2.97, 40.27], [5.81, 0.99, 40.26], [4.35, 1.0, 38.28], [5.81, 2.97, 38.26], [4.35, 2.98, 36.25], [5.8, 0.96, 36.23], [4.35, 8.91, 46.17], [5.81, 10.89, 46.33], [4.35, 10.89, 44.21], [5.81, 8.91, 44.27], [4.35, 8.91, 42.26], [5.81, 10.89, 42.25], [4.35, 10.89, 40.25], [5.81, 8.91, 40.26], [4.35, 8.91, 38.29], [5.81, 10.88, 38.24], [4.35, 10.87, 36.34], [5.81, 8.91, 36.17]], "relaxed_positions_A": [[0.0, 8.91, 7.44], [2.92, 8.91, 7.43], [4.37, 7.62, 8.07], [1.46, 10.2, 8.08], [4.37, 10.25, 8.1], [1.46, 7.57, 8.1], [4.37, 0.11, 9.75], [1.46, 5.83, 9.75], [4.37, 8.88, 9.82], [1.46, 8.94, 9.82], [2.9, 1.63, 10.66], [0.01, 1.63, 10.66], [2.92, 4.32, 10.65], [5.82, 4.31, 10.65], [2.94, 10.24, 10.64], [5.81, 10.24, 10.64], [2.89, 7.58, 10.64], [0.02, 7.58, 10.64], [1.46, 3.02, 11.42], [4.37, 2.92, 11.42], [1.46, 11.85, 11.59], [4.37, 5.97, 11.59], [5.83, 8.91, 12.36], [2.91, 8.91, 12.36], [1.46, 1.71, 13.07], [4.37, 4.23, 13.07], [1.46, 4.27, 13.09], [4.38, 1.67, 13.09], [4.37, 7.6, 13.18], [1.46, 10.22, 13.18], [4.37, 10.18, 13.19], [1.46, 7.64, 13.19], [0.0, 2.97, 13.92], [2.92, 2.97, 13.92], [4.37, 0.04, 14.69], [1.46, 5.9, 14.69], [4.37, 8.87, 14.85], [1.46, 8.95, 14.85], [2.89, 1.64, 15.62], [0.03, 1.64, 15.62], [2.94, 4.3, 15.62], [5.8, 4.3, 15.62], [2.94, 10.24, 15.69], [5.8, 10.24, 15.69], [2.89, 7.58, 15.69], [0.03, 7.58, 15.69], [1.46, 3.01, 16.46], [4.37, 2.93, 16.46], [1.46, 11.84, 16.62], [4.37, 5.98, 16.62], [0.0, 8.91, 17.39], [2.92, 8.91, 17.39], [1.46, 1.7, 18.11], [4.37, 4.24, 18.11], [1.46, 4.28, 18.14], [4.37, 1.66, 18.14], [4.37, 7.6, 18.22], [1.46, 10.22, 18.22], [4.37, 10.18, 18.25], [1.46, 7.64, 18.25], [0.0, 2.97, 18.97], [2.92, 2.97, 18.97], [4.37, 0.04, 19.74], [1.46, 5.9, 19.74], [4.37, 8.87, 19.9], [1.46, 8.95, 19.9], [2.89, 1.64, 20.66], [0.03, 1.64, 20.66], [2.94, 4.3, 20.66], [5.8, 4.3, 20.66], [2.94, 10.24, 20.74], [5.8, 10.24, 20.74], [2.89, 7.58, 20.74], [0.03, 7.58, 20.74], [1.46, 3.01, 21.51], [4.37, 2.93, 21.51], [1.46, 11.84, 21.67], [4.37, 5.98, 21.67], [0.0, 8.91, 22.44], [2.92, 8.91, 22.44], [1.46, 1.7, 23.16], [4.37, 4.24, 23.16], [1.46, 4.28, 23.19], [4.37, 1.66, 23.19], [4.37, 7.6, 23.26], [1.46, 10.22, 23.26], [4.37, 10.18, 23.3], [1.46, 7.64, 23.3], [0.0, 2.97, 24.01], [2.92, 2.97, 24.01], [4.37, 0.04, 24.79], [1.46, 5.9, 24.79], [4.37, 8.87, 24.95], [1.46, 8.95, 24.95], [2.89, 1.64, 25.71], [0.03, 1.64, 25.71], [2.94, 4.3, 25.71], [5.8, 4.3, 25.71], [2.94, 10.24, 25.79], [5.8, 10.24, 25.79], [2.89, 7.58, 25.79], [0.03, 7.58, 25.79], [1.46, 3.01, 26.56], [4.37, 2.93, 26.56], [1.46, 11.84, 26.72], [4.37, 5.98, 26.72], [0.0, 8.91, 27.49], [2.92, 8.91, 27.49], [1.46, 1.7, 28.19], [4.37, 4.24, 28.19], [1.46, 4.28, 28.22], [4.37, 1.65, 28.22], [4.37, 7.63, 28.32], [1.46, 10.19, 28.32], [4.37, 10.15, 28.36], [1.46, 7.67, 28.36], [-0.0, 2.97, 29.03], [2.91, 2.97, 29.03], [4.37, 0.03, 29.84], [1.46, 5.91, 29.84], [4.37, 8.87, 30.03], [1.46, 8.95, 30.03], [2.88, 1.63, 30.72], [0.03, 1.63, 30.72], [2.94, 4.31, 30.72], [5.8, 4.31, 30.72], [2.92, 10.24, 30.76], [5.83, 10.24, 30.76], [2.91, 7.57, 30.76], [0.0, 7.57, 30.76], [1.46, 3.0, 31.55], [4.37, 2.94, 31.55], [1.46, 11.76, 31.78], [4.37, 6.06, 31.76], [1.45, 1.71, 33.18], [4.37, 4.23, 33.18], [1.45, 4.19, 33.22], [4.37, 1.75, 33.22], [-0.0, 2.97, 34.03], [2.91, 2.97, 34.03], [1.44, 4.95, 46.25], [2.9, 6.93, 46.4], [1.44, 6.93, 44.29], [2.89, 4.95, 44.35], [1.44, 4.95, 42.33], [2.9, 6.93, 42.33], [1.44, 6.93, 40.32], [2.9, 4.95, 40.31], [1.44, 4.94, 38.3], [2.9, 6.93, 38.31], [1.44, 6.95, 36.41], [2.89, 5.0, 36.25], [1.44, 0.99, 46.25], [2.9, 2.97, 46.4], [1.44, 2.97, 44.29], [2.89, 0.99, 44.35], [1.44, 0.99, 42.33], [2.9, 2.97, 42.33], [1.44, 2.97, 40.31], [2.9, 0.99, 40.31], [1.44, 1.0, 38.3], [2.9, 2.97, 38.28], [1.44, 2.96, 36.28], [2.9, 0.94, 36.25], [1.44, 8.91, 46.25], [2.9, 10.89, 46.4], [1.44, 10.89, 44.29], [2.89, 8.91, 44.35], [1.44, 8.91, 42.33], [2.9, 10.89, 42.33], [1.44, 10.88, 40.32], [2.9, 8.91, 40.31], [1.44, 8.91, 38.31], [2.89, 10.88, 38.31], [1.44, 10.86, 36.4], [2.9, 8.91, 36.19], [4.35, 4.95, 46.25], [5.81, 6.93, 46.4], [4.35, 6.93, 44.29], [5.81, 4.95, 44.35], [4.35, 4.95, 42.33], [5.81, 6.93, 42.33], [4.35, 6.93, 40.32], [5.81, 4.95, 40.31], [4.35, 4.94, 38.3], [5.81, 6.93, 38.31], [4.35, 6.95, 36.4], [5.81, 5.0, 36.25], [4.35, 0.99, 46.25], [5.81, 2.97, 46.4], [4.35, 2.97, 44.29], [5.81, 0.99, 44.35], [4.35, 0.99, 42.33], [5.81, 2.97, 42.33], [4.35, 2.97, 40.31], [5.81, 0.99, 40.31], [4.35, 1.0, 38.3], [5.81, 2.97, 38.28], [4.36, 2.98, 36.28], [5.81, 0.94, 36.25], [4.35, 8.91, 46.25], [5.81, 10.89, 46.4], [4.35, 10.89, 44.29], [5.81, 8.91, 44.35], [4.35, 8.91, 42.33], [5.81, 10.89, 42.33], [4.35, 10.88, 40.32], [5.81, 8.91, 40.31], [4.35, 8.91, 38.31], [5.81, 10.88, 38.31], [4.35, 10.86, 36.41], [5.81, 8.91, 36.19]], "largest_force_eV_per_A": 0.036}, "notes_on_the_results": {"warnings": ["The slab of CaNb₂O₄ carries a field, by which its levels are put 0.47 eV higher at the interface than in its middle. The values are less sure for that.", "Alone, the slab of CaNb₂O₄ has states deep in its gap, as a face that isn't fully reconstructed does. Its bare levels, the dipole and the work may therefore be far from a real surface's, and so may the line-up where the crystals hardly bond."]}, "run_times": ["structure search with the learned potential PET-MAD and D3 (212 atoms): 412 s on 16 vCPUs (AMD EPYC).", "r²SCAN+rVV10 potentials and edges of a bulk crystal in our DFT code (28 atoms): 12 s on 16 vCPUs (Intel Xeon).", "HSE06 band edges of a bulk crystal in our DFT code (28 atoms): 9 s on 60 vCPUs (AMD EPYC).", "r²SCAN+rVV10 relaxation of a slab in our DFT code, 5 runs (72 to 212 atoms): 72 to 1,633 s each on 16 vCPUs (AMD EPYC, Intel Xeon).", "r²SCAN+rVV10 single point of a slab in our DFT code, 2 runs (212 atoms): 487 to 490 s each on 60 vCPUs (Intel Xeon).", "r²SCAN+rVV10 single point of a slab in our DFT code, 3 runs (72 to 140 atoms): 69 to 656 s each on 16 vCPUs (AMD EPYC, Intel Xeon)."]}